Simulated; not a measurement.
{"material": "amorphous Si₈₂Sc₁₈ oxide", "family": "silicate, aluminate and oxynitride glasses", "design": {"Al": 0, "Mg": 0, "Sr": 0, "La": 0, "Y": 0, "Sc": 18, "Ta": 0, "Ti": 0, "nitrogen": 0}, "nominal_atomic_percent": {"Si": 28.18, "Sc": 6.19, "O": 65.64}, "method": "One small cell of this glass, which a learned potential quenched from the melt. r²SCAN in the DFT code relaxed the atoms without spin, in a cell whose volume the potential had set, and HSE06 was run on the result. A gap lies between a cell's highest filled and lowest empty levels at Γ, so tail and defect states count. The formation energy is from the elements' crystals and O₂ and N₂ molecules, with no correction. The quench is many orders of magnitude faster than any real melt's, and the glass has no hydrogen or pores, so a deposited film may be denser or lighter. This composition may crystallise or unmix when it is really melted.", "check_against_measurements": "None of these values has been checked against measurements.", "atoms_in_the_cell": {"O": 52, "Sc": 4, "Si": 23}, "shows_crystalline_order": false, "formation_energy_ev_per_atom": -2.995, "r2scan_gap_ev": 5.055, "hse06_gap_ev": 6.464, "relaxation": {"converged": true, "steps": 8, "energy_change_ev": -0.127, "largest_force_left_ev_per_angstrom": 0.055}, "structure_from_the_learned_potential": {"cubic_cell_side_angstrom": 10.559, "positions_angstrom": {"O": [[9.722, 9.648, 3.715], [9.995, 3.427, 9.759], [2.216, 5.235, 1.758], [7.611, 2.326, 3.027], [5.383, 2.146, 1.578], [3.248, 0.848, 0.431], [7.37, 9.993, 10.522], [3.899, 6.805, 0.394], [10.499, 3.955, 7.167], [1.807, 9.474, 9.51], [3.277, 0.923, 2.956], [5.346, 0.915, 9.798], [1.449, 8.812, 4.656], [7.85, 4.509, 0.208], [7.821, 3.676, 8.157], [3.574, 0.876, 7.722], [3.266, 7.486, 2.774], [3.392, 3.456, 7.502], [5.457, 1.402, 4.114], [10.15, 1.59, 3.56], [7.309, 0.544, 8.083], [4.316, 5.496, 8.799], [9.55, 10.352, 9.244], [4.603, 8.336, 8.942], [3.848, 7.82, 5.232], [8.628, 6.354, 7.444], [3.538, 10.365, 5.267], [9.609, 0.802, 6.726], [7.702, 2.036, 10.216], [1.521, 2.41, 1.517], [1.135, 10.434, 2.082], [2.32, 6.989, 8.794], [7.707, 5.62, 2.622], [9.25, 3.473, 4.879], [9.484, 8.439, 0.659], [7.087, 5.217, 5.22], [5.667, 4.065, 3.327], [9.305, 0.378, 1.368], [9.838, 7.6, 5.485], [4.99, 9.385, 3.389], [1.421, 7.544, 0.907], [5.659, 6.767, 3.583], [8.451, 9.02, 7.176], [10.448, 7.332, 2.986], [2.327, 8.985, 7.111], [0.063, 7.927, 8.015], [1.796, 4.286, 9.384], [1.982, 2.028, 5.73], [9.568, 3.787, 2.172], [4.094, 3.254, 10.115], [1.273, 2.058, 8.2], [9.912, 5.89, 0.948]], "Sc": [[0.051, 2.219, 5.875], [8.43, 4.655, 6.551], [0.902, 4.113, 0.937], [3.638, 10.096, 9.098]], "Si": [[0.573, 3.482, 8.555], [2.764, 8.984, 5.581], [4.525, 1.89, 0.264], [1.54, 8.355, 8.413], [6.516, 5.413, 3.76], [2.239, 1.014, 1.754], [4.336, 0.235, 3.937], [10.467, 7.392, 1.372], [4.497, 7.848, 3.725], [5.993, 2.504, 3.048], [9.071, 2.823, 3.429], [3.446, 4.163, 8.932], [2.637, 2.025, 7.186], [8.292, 3.417, 9.635], [10.22, 0.202, 2.668], [2.72, 6.724, 1.482], [8.792, 10.475, 7.765], [10.523, 8.338, 4.251], [6.952, 0.732, 9.631], [9.354, 7.692, 7.045], [8.64, 5.005, 1.5], [3.864, 6.98, 9.34], [8.992, 9.896, 0.152]]}}, "structure_relaxed_by_dft": {"cubic_cell_side_angstrom": 10.559, "positions_angstrom": {"O": [[9.738, 9.672, 3.719], [9.987, 3.432, 9.758], [2.212, 5.221, 1.673], [7.607, 2.403, 3.031], [5.386, 2.182, 1.595], [3.291, 0.8, 0.495], [7.363, 10.006, 10.542], [3.879, 6.847, 0.334], [10.48, 3.943, 7.17], [1.905, 9.448, 9.5], [3.26, 0.978, 3.021], [5.363, 0.931, 9.828], [1.506, 8.89, 4.579], [7.839, 4.514, 0.219], [7.802, 3.692, 8.162], [3.556, 0.812, 7.76], [3.236, 7.448, 2.739], [3.353, 3.39, 7.511], [5.489, 1.386, 4.104], [10.142, 1.617, 3.531], [7.295, 0.536, 8.093], [4.309, 5.448, 8.794], [9.524, 10.352, 9.245], [4.6, 8.291, 8.842], [3.843, 7.816, 5.197], [8.696, 6.353, 7.422], [3.601, 10.367, 5.302], [9.588, 0.828, 6.75], [7.723, 2.04, 10.222], [1.539, 2.402, 1.506], [1.144, 10.44, 2.095], [2.309, 6.943, 8.739], [7.698, 5.587, 2.656], [9.279, 3.508, 4.876], [9.478, 8.463, 0.677], [7.082, 5.241, 5.236], [5.628, 4.074, 3.38], [9.319, 0.393, 1.352], [9.951, 7.642, 5.517], [4.923, 9.383, 3.332], [1.396, 7.534, 0.858], [5.643, 6.77, 3.561], [8.45, 9.014, 7.155], [10.479, 7.36, 2.992], [2.278, 8.932, 7.063], [0.039, 7.988, 8.103], [1.772, 4.274, 9.388], [1.953, 1.954, 5.762], [9.588, 3.811, 2.166], [4.035, 3.219, 10.132], [1.237, 2.026, 8.218], [9.882, 5.915, 0.964]], "Sc": [[0.042, 2.232, 5.911], [8.429, 4.669, 6.555], [0.899, 4.089, 0.919], [3.72, 10.054, 9.144]], "Si": [[0.559, 3.458, 8.552], [2.788, 8.992, 5.569], [4.524, 1.885, 0.292], [1.559, 8.339, 8.405], [6.492, 5.418, 3.791], [2.257, 1.013, 1.784], [4.348, 0.234, 3.947], [10.459, 7.402, 1.379], [4.466, 7.837, 3.695], [5.987, 2.533, 3.067], [9.085, 2.864, 3.431], [3.423, 4.124, 8.928], [2.61, 1.947, 7.222], [8.283, 3.44, 9.632], [10.224, 0.224, 2.666], [2.707, 6.726, 1.418], [8.773, 10.47, 7.758], [0.016, 8.379, 4.251], [6.962, 0.742, 9.643], [9.397, 7.71, 7.056], [8.625, 5.018, 1.515], [3.857, 6.949, 9.269], [8.982, 9.906, 0.151]]}}, "run_times": ["a learned potential's quench at 7 K/ps in LAMMPS, 4 melts to a run, 4 runs (399 to 401 atoms): 3,540 to 5,310 s each on 4 vCPUs (AMD EPYC).", "a learned potential's quench of 6 small cells in LAMMPS (79 atoms): 218 s on 4 vCPUs (AMD EPYC).", "r²SCAN relaxation, 6 runs (79 to 81 atoms): 28 to 100 s each on 16 vCPUs (AMD EPYC, Intel Xeon).", "r²SCAN single point, 6 runs (79 to 81 atoms): 6 to 14 s each on 16 vCPUs (AMD EPYC, Intel Xeon).", "HSE06 single point, 6 runs (79 to 81 atoms): 18 to 25 s each on 16 vCPUs (AMD EPYC)."]}